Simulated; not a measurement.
{"formula": "Ra2BiCmO6", "space_group": "C2/m", "property": "magnetic ground state among collinear orders", "method": {"name": "r²SCAN", "program": "dft", "known_error": "On compounds of Ce, Yb and the actinides in our tests, it told rightly whether a magnet has a net moment or is an antiferromagnet in 29 of 41, and gave moments to 30 of 43 that have no magnetic order."}, "notes": ["The moments are spins alone, and a site's is that within a sphere whose radius is about 0.4 of its atom's shortest bond.", "The values with spin–orbit coupling rest on a further run, with no atom moved and the spins started along c. All the others leave it out.", "Nearly all the compounds of Cm and Ra from which the hull is built are copies of like elements' compounds, so a missing competing phase is likelier than usual.", "The ground state's two gaps alone don't show whether spin–orbit coupling has inverted the bands.", "With spin–orbit coupling a gap in r²SCAN is usually too narrow, unless the bands are inverted, so it needn't be nearer the real one than the gap without."], "caution": "Some of these results are doubtful; see the notes after them.", "values": {"magnetic_order": "antiferromagnetic", "kind_of_order_is_decided_in_this_method": true, "net_moment_μB_per_formula_unit": 0.0, "site_moments_μB": {"Cm": [6.25, -6.25]}, "with_spin_orbit": {"sizes_of_spin_moments_μB": {"Cm": 6.05}}, "without_it_on_the_same_k_points": {"sizes_of_spin_moments_μB": {"Cm": 6.25}}, "list_of_orders": [{"order": "the ground state's order (spins opposed in 2/3 of the Cm–Cm pairs at 6.23 Å)", "energy_meV_per_magnetic_atom": -13.7}, {"order": "spins opposed in half of the Cm–Cm pairs at 6.23 Å", "energy_meV_per_magnetic_atom": -12.1}, {"order": "parallel spins", "energy_meV_per_magnetic_atom": 0}]}, "structure": {"cell": {"a": 10.778, "b": 6.22, "c": 6.238, "beta": 125.32}, "sites": [["Ra", "4i", 0.2503, 0, 0.7511], ["Bi", "2a", 0, 0, 0], ["Cm", "2d", 0, 0.5, 0.5], ["O", "4i", 0.2401, 0, 0.273], ["O", "8j", 0.0169, 0.2408, 0.777]], "relaxed_in": "r²SCAN", "starting_structure": "a guess, made by putting other elements into another crystal's structure, with its cell estimated from like compounds, by learned potentials and a fit to DFT's volumes"}, "ground_state": {"method": "r²SCAN", "program": "dft", "energy_above_hull_meV_per_atom": 0}, "notes_on_the_results": {"notes": ["By their coarse meshes of k-points, the list's energies can be several meV off.", "Spins are opposed in 2/3 of the Cm–Cm pairs at 6.23 Å and in none at 8.80 Å. The spins form alternating (1 1 −1) layers, 4.4 Å apart. With its spins parallel, the net moment is 7.00 μB per formula unit, which counts the spin outside the spheres too.", "This is the lowest state found from six collinear starts. The list's distances and energies, per Cm, are from rougher runs with fewer k-points, on the structure relaxed from parallel spins. With the two compared states relaxed and with the full k-points, this state lies 14.0 meV per Cm below parallel spins.", "At its size, the gap in r²SCAN is typically 20 to 40% too narrow, by our tests, and can be under half the real one."]}}